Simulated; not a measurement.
{"property": "how strain changes a point defect's energies", "host": "zircon-type ZrSiO4", "formula": "ZrSiO4", "defect": "P on a site of Si paired with Y on a site of Zr", "symbol": "P_Si–Y_Zr", "method": "Plane-wave PAW DFT, in a supercell of 180 sites with one k-point away from Γ, Gaussian smearing of 0.01 eV and no symmetry, at 0 K and without vibrations, dispersion or spin–orbit coupling. Each charge starts from its own lowest site, structure and spin, which a search of many sites, rebonded shapes and random moves had found in r²SCAN and HSE06, without strain and with an older build. HSE06 relaxed the atoms to 0.005 eV/Å without strain, and to 0.01 at each strain of the series. DD-r²SCAN, r²SCAN and HSEsol each moved the atoms again, without strain. Each method has its own lattice and elastic constants, and its cutoff's middle is 510 eV in HSE06, 570 eV in DD-r²SCAN, 570 eV in r²SCAN and 570 eV in HSEsol. DD-r²SCAN is a dielectric-dependent global hybrid on r²SCAN, whose 25.7% of exact exchange is the inverse of r²SCAN's optical permittivity. Each relaxed cell was searched for lower electronic states, with an open shell's net spin held. A strained one starts from the unstrained structure and magnetic order, so another form may come lower under strain. Dipoles come from the stress less the perfect supercell's, averaged over the defect's own symmetry. Charged formation energies have Kumagai and Oba's correction, with r²SCAN's static permittivity and its slope in the strain. Their dipoles take the band edge's own slope, in place of the program's estimated offset.", "known_error": "Against measurements, and as a share of their mean size, HSE06 missed the volumes of 12 dopants in Si, Ge, GaAs and diamond by 20% on average, the pressure shifts of 16 levels in Si, Ge, GaAs and InP by 19%, and the traceless dipoles of 6 defects in Si and diamond by 26%, with every clear sign right. Most of those levels' shifts are largely the band's own. No other host was checked, and so no oxide or nitride.", "definitions": "Strain and stress are positive in tension. The conventional cell's a lies along x and its b in the plane of x and y, and tensors are listed as xx, yy, zz, yz, xz and xy. The elastic dipole is minus the formation energy's slope in the strain, with the atoms' chemical potentials fixed. The relaxation volume is that energy's slope in the pressure, where 1 Å³ is 6.24 meV/GPa. It's the crystal's change of volume at a fixed number of sites. An atom's listed neighbours are only its nearest, and may leave out bonds that are over about a tenth longer. A charged defect's values depend on where its electrons go, and have the Fermi level tied to the valence band's top unless they name the conduction band. Where a strain splits either edge, dipoles and slopes take its mean, while the series takes the highest valence state and the lowest conduction one. Under biaxial strain the crystal is a film on the named plane with a free face, and under uniaxial stress a bar along the named direction with free sides, both by linear elasticity. Slopes are for the printed orientation under each equivalent plane or direction. The series takes at each sign the one that lowers the energy most, as if the defect could turn. Each charge is oriented and turned by itself, so the difference of two charges' printed slopes needn't be a level's. The values hold only for the printed form and its copies under the host's symmetry. Any form on an unlike site or along an unlike bond wasn't strained, though it can lie close in energy and have slopes of the other sign.", "notes": ["At the charge -2: In the search this pair lay above its separated parts at every Fermi level, so it isn't bound, and would last only while they can't move.", "All the methods share a supercell and k-point that needn't have the host's symmetry. Where an unpaired electron has nearly equal orbitals to choose from, that can pick one or turn the dipole.", "r²SCAN has no value for the charge +1, since a carrier spread over the supercell.", "In HSEsol the dipole of the charge +1 has other axes than in HSE06, so that state has turned or taken another distortion."], "host_crystal": {"space_group": "I4_1/amd", "a_b_c_Å": {"HSE06": [6.616, 6.616, 5.966], "DD-r²SCAN": [6.585, 6.585, 5.952], "r²SCAN": [6.623, 6.623, 5.988], "HSEsol": [6.574, 6.574, 5.936]}, "volume_per_atom_Å3": {"HSE06": 10.88, "DD-r²SCAN": 10.75, "r²SCAN": 10.94, "HSEsol": 10.69}, "bulk_modulus_GPa": {"HSE06": 223, "DD-r²SCAN": 238, "r²SCAN": 223, "HSEsol": 236}, "elastic_constants_in_HSE06_GPa": {"C11": 415, "C12": 65, "C13": 156, "C33": 491, "C44": 111, "C66": 50}, "band_gap_eV": {"HSE06": 6.49, "DD-r²SCAN": 7.79, "r²SCAN": 5.24, "HSEsol": 6.54}, "gap_under_pressure_meV_per_GPa": {"HSE06": 27.5, "DD-r²SCAN": 26.8, "r²SCAN": 27.6, "HSEsol": 25.3}, "dipole_to_add_per_unit_charge_for_the_conduction_band_in_HSE06_eV": [6.3, 6.3, 5.6, 0.0, 0.0, 0.0]}, "states": [{"charge": 1, "net_spin_μB": 1, "structure_in_HSE06": {"point_group_within_0.04_Å": "1", "in_words": "One Y has 8 O at 2.20 to 2.50 Å, 1 P at 2.99 Å and 1 Si at 3.11 Å, and lies on a site of Zr, which in the perfect crystal has 8 neighbours at a mean 2.20 Å. One P has 4 O at 1.53 to 1.54 Å, and lies on a site of Si, which in the perfect crystal has 4 neighbours at a mean 1.62 Å. The largest moments, in μB, are 0.66 on O.", "nearest_atoms_Å": ["Y 0.01 -0.02 1.50", "P -0.01 0.02 -1.50", "O -1.21 0.02 -0.55", "O 1.19 0.02 -0.56", "O -0.01 -1.16 -2.48", "O -0.01 1.20 -2.48", "O -0.01 -2.18 1.12", "O 2.18 0.03 1.90", "O -2.17 0.06 1.92", "O -0.01 2.21 1.18", "O -0.03 -1.24 3.49", "O 0.02 1.28 3.64", "Si -0.02 -0.10 4.60"]}, "Bader_charges_and_volumes_in_HSE06": "Y +2.33 e and 11.2 Å³; P +3.90 e and 2.7 Å³; the perfect host's O -1.53 e and 13.3 Å³; the perfect host's Si +3.30 e and 2.8 Å³; the perfect host's Zr +2.81 e and 9.5 Å³", "elastic_dipole_eV": {"HSE06": [10.3, 13.5, 5.8, -0.2, -0.9, -0.4], "DD-r²SCAN": [10.2, 15.9, 5.8, -0.1, 0.0, 0.0], "HSEsol": [11.2, 10.1, 6.2, -1.4, -0.6, -1.2]}, "relaxation_volume_Å3": {"HSE06": 7.7, "DD-r²SCAN": 7.7, "HSEsol": 6.6}, "relaxation_volume_with_the_Fermi_level_at_the_conduction_band_Å3": {"HSE06": 12.1, "DD-r²SCAN": 12.0, "HSEsol": 10.6}, "slopes_of_the_formation_energy": {"meV_per_%_of_biaxial_strain": {"(0 0 1)": {"HSE06": -201, "DD-r²SCAN": -225, "HSEsol": -174}}, "meV_per_%_of_strain_under_uniaxial_stress": {"[1 0 0]": {"HSE06": -80, "DD-r²SCAN": -77, "HSEsol": -88}, "[0 1 0]": {"HSE06": -113, "DD-r²SCAN": -137, "HSEsol": -77}}}}, {"charge": 0, "net_spin_μB": 0, "structure_in_HSE06": {"point_group_within_0.1_Å": "mm2", "in_words": "One Y has 8 O at 2.23 to 2.43 Å, 1 Si at 2.98 Å and 1 P at 3.04 Å, and lies on a site of Zr, which in the perfect crystal has 8 neighbours at a mean 2.20 Å. One P has 4 O at 1.52 to 1.54 Å, and lies on a site of Si, which in the perfect crystal has 4 neighbours at a mean 1.62 Å.", "nearest_atoms_Å": ["Y 0.00 0.00 1.52", "P 0.00 0.00 -1.52", "O -1.20 0.00 -0.59", "O 1.20 0.00 -0.59", "O 0.00 -1.18 -2.52", "O 0.00 1.18 -2.52", "O -2.20 0.00 1.84", "O 0.00 2.19 1.09", "O 2.20 0.00 1.84", "O 0.00 -2.19 1.09", "O 0.00 1.26 3.50", "O 0.00 -1.26 3.50", "Si 0.00 0.00 4.51"]}, "Bader_charges_and_volumes_in_HSE06": "Y +2.33 e and 11.1 Å³; P +3.90 e and 2.7 Å³", "elastic_dipole_eV": {"HSE06": [10.0, 9.9, 5.2, 0.0, 0.0, 0.0], "DD-r²SCAN": [10.2, 10.2, 5.2, 0.0, 0.0, 0.0], "r²SCAN": [9.6, 9.6, 4.9, 0.0, 0.0, 0.0], "HSEsol": [9.8, 9.8, 4.9, 0.0, 0.0, 0.0]}, "relaxation_volume_Å3": {"HSE06": 6.5, "DD-r²SCAN": 6.1, "r²SCAN": 6.2, "HSEsol": 5.9}, "slopes_of_the_formation_energy": {"meV_per_%_of_biaxial_strain": {"(0 0 1)": {"HSE06": -165, "DD-r²SCAN": -171, "r²SCAN": -161, "HSEsol": -165}}, "meV_per_%_of_strain_under_uniaxial_stress": {"[1 0 0], [0 1 0]": {"HSE06": -79, "DD-r²SCAN": -81, "r²SCAN": -77, "HSEsol": -78}}}}, {"charge": -2, "net_spin_μB": 0, "structure_in_HSE06": {"point_group_within_0.1_Å": "1", "in_words": "One Y has 8 O at 2.23 to 2.38 Å and 2 Si at 3.00 to 3.02 Å, and lies on a site of Zr, which in the perfect crystal has 8 neighbours at a mean 2.20 Å. One P lies between the sites, with 3 O at 1.56 to 1.58 Å and 1 Si at 2.30 Å. A site of Si, which in the perfect crystal has 4 neighbours at a mean 1.62 Å, is empty, with 4 O at 1.54 to 1.79 Å from its middle.", "nearest_atoms_Å": ["Y 2.22 -0.34 0.83", "P -1.14 0.68 -0.17", "O -0.01 -0.20 0.45", "O -1.11 0.88 -1.72", "O -2.34 -0.18 0.39", "O -1.07 -1.63 -1.91", "O 4.42 -0.33 0.45", "O 2.22 -2.52 1.24", "O 2.18 1.85 1.23", "Si -1.10 2.77 0.78", "O 2.23 -1.59 -1.16", "O 3.48 -0.33 2.84", "O 2.21 0.93 -1.17", "O 0.97 -0.36 2.86", "Si 2.23 -0.33 -2.17", "Si 2.24 -0.34 3.86"]}, "Bader_charges_and_volumes_in_HSE06": "Y +2.32 e and 11.1 Å³; P +2.38 e and 7.0 Å³", "elastic_dipole_eV": {"HSE06": [17.9, 17.6, 27.9, -0.7, -0.2, -0.9], "DD-r²SCAN": [18.2, 17.6, 28.6, -0.9, -0.2, -0.9], "r²SCAN": [17.2, 16.8, 27.3, -0.8, -0.2, -0.8], "HSEsol": [17.7, 17.0, 26.9, -0.9, -0.2, -0.8]}, "relaxation_volume_Å3": {"HSE06": 14.2, "DD-r²SCAN": 13.6, "r²SCAN": 13.8, "HSEsol": 13.2}, "relaxation_volume_with_the_Fermi_level_at_the_conduction_band_Å3": {"HSE06": 5.4, "DD-r²SCAN": 5.0, "r²SCAN": 5.0, "HSEsol": 5.1}, "slopes_of_the_formation_energy": {"meV_per_%_of_biaxial_strain": {"(0 0 1)": {"HSE06": -179, "DD-r²SCAN": -177, "r²SCAN": -165, "HSEsol": -177}}, "meV_per_%_of_strain_under_uniaxial_stress": {"[1 0 0]": {"HSE06": -87, "DD-r²SCAN": -87, "r²SCAN": -81, "HSEsol": -87}, "[0 1 0]": {"HSE06": -84, "DD-r²SCAN": -81, "r²SCAN": -77, "HSEsol": -80}}}}], "levels": [{"transition": "(+1/0)", "above_the_valence_band_eV": {"HSE06": 0.05, "DD-r²SCAN": 0.69, "HSEsol": 0.01}, "growth_of_its_distance_from_the_valence_band_meV_per_GPa": {"HSE06": -8, "DD-r²SCAN": -10, "HSEsol": -4}, "growth_of_its_distance_from_the_conduction_band_meV_per_GPa": {"HSE06": 35, "DD-r²SCAN": 37, "HSEsol": 29}}, {"transition": "(0/-2)", "notes": ["These charges' lowest forms are different centres, on unlike sites, along unlike axes or with their parts exchanged. So this level and its shifts hold only if the defect can move from one to the other."], "above_the_valence_band_eV": {"HSE06": 5.91, "DD-r²SCAN": 6.77, "r²SCAN": 5.03, "HSEsol": 5.99}, "growth_of_its_distance_from_the_valence_band_meV_per_GPa": {"HSE06": 24, "DD-r²SCAN": 23, "r²SCAN": 24, "HSEsol": 23}, "growth_of_its_distance_from_the_conduction_band_meV_per_GPa": {"HSE06": 3, "DD-r²SCAN": 4, "r²SCAN": 4, "HSEsol": 3}}], "agreement_of_the_methods": "Each of the defect's volumes and slopes has 3 to 4 methods. Of the 16 that aren't close to zero, they agree on every sign, and their range is a median 8% of the largest size. They agree on the order of the charges' volumes.", "series_in_HSE06": {"hydrostatic_pressure": {"volume_change_%": [-1.5, 0.0, 1.5], "pressure_GPa": [3.49, 0.0, -3.21], "band_gap_eV": [6.585, 6.493, 6.4], "charge_+1": {"change_in_formation_energy_meV": [150, 0, -161], "the_same_at_the_conduction_band_meV": [242, 0, -254], "mean_distance_from_Y_to_its_7_nearest_O_Å": [2.264, 2.282, 2.298], "mean_distance_from_P_to_its_4_nearest_O_Å": [1.528, 1.532, 1.535]}, "charge_0": {"change_in_formation_energy_meV": [134, 0, -135], "mean_distance_from_Y_to_its_8_nearest_O_Å": [2.292, 2.305, 2.319], "mean_distance_from_P_to_its_4_nearest_O_Å": [1.528, 1.532, 1.536]}, "charge_-2": {"change_in_formation_energy_meV": [290, 0, -301], "mean_distance_from_Y_to_its_8_nearest_O_Å": [2.289, 2.303, 2.316], "mean_distance_from_P_to_its_3_nearest_O_Å": [1.562, 1.566, 1.57]}, "(+1/0)_above_the_valence_band_eV": [0.033, 0.049, 0.075], "(0/-2)_between_different_centres_above_the_valence_band_eV": [5.984, 5.906, 5.823]}, "biaxial_strain_on_(0 0 1)": {"strain_%": [-2.0, -1.0, 0.0, 1.0, 2.0], "stress_GPa": [-8.5, -4.03, 0.0, 3.61, 6.8], "volume_change_per_unit_strain": 1.37, "band_gap_eV": [6.677, 6.583, 6.493, 6.401, 6.307], "rise_of_the_valence_top_beyond_its_mean_slope_meV": [0, 2, 0, 2, 7], "charge_+1": {"change_in_formation_energy_meV": [359, 181, 0, -202, -398], "the_same_at_the_conduction_band_meV": [542, 271, 0, -294, -584], "mean_distance_from_Y_to_its_7_nearest_O_Å": [2.255, 2.266, 2.282, 2.296, 2.308], "mean_distance_from_P_to_its_4_nearest_O_Å": [1.526, 1.529, 1.532, 1.534, 1.535]}, "charge_0": {"change_in_formation_energy_meV": [333, 166, 0, -164, -326], "mean_distance_from_Y_to_its_8_nearest_O_Å": [2.288, 2.297, 2.305, 2.314, 2.324], "mean_distance_from_P_to_its_4_nearest_O_Å": [1.527, 1.53, 1.532, 1.534, 1.536]}, "charge_-2": {"change_in_formation_energy_meV": [356, 174, 0, -182, -368], "mean_distance_from_Y_to_its_8_nearest_O_Å": [2.284, 2.293, 2.303, 2.312, 2.322], "mean_distance_from_P_to_its_3_nearest_O_Å": [1.56, 1.563, 1.566, 1.569, 1.571]}, "(+1/0)_above_the_valence_band_eV": [0.024, 0.034, 0.049, 0.087, 0.121], "(0/-2)_between_different_centres_above_the_valence_band_eV": [5.917, 5.91, 5.906, 5.897, 5.885]}, "uniaxial_stress_along_[1 0 0]_unless_another_is_named": {"strain_%": [-1.0, 0.0, 1.0], "stress_GPa": [-3.79, 0.0, 3.49], "volume_change_per_unit_strain": 0.65, "band_gap_eV": [6.536, 6.493, 6.449], "charge_+1": {"direction": ["[1 0 0]", null, "[0 1 0]"], "change_in_formation_energy_meV": [80, 0, -118], "the_same_at_the_conduction_band_meV": [123, 0, -162], "mean_distance_from_Y_to_its_7_nearest_O_Å": [2.276, 2.282, 2.289], "mean_distance_from_P_to_its_4_nearest_O_Å": [1.53, 1.532, 1.533]}, "charge_0": {"direction": ["[0 1 0]", null, "[1 0 0]"], "change_in_formation_energy_meV": [79, 0, -80], "mean_distance_from_Y_to_its_8_nearest_O_Å": [2.302, 2.305, 2.31], "mean_distance_from_P_to_its_4_nearest_O_Å": [1.531, 1.532, 1.533]}, "charge_-2": {"direction": ["[0 1 0]", null, "[1 0 0]"], "change_in_formation_energy_meV": [79, 0, -85], "mean_distance_from_Y_to_its_8_nearest_O_Å": [2.298, 2.303, 2.307], "mean_distance_from_P_to_its_3_nearest_O_Å": [1.565, 1.566, 1.567]}, "(+1/0)_above_the_valence_band_eV": [0.048, 0.049, 0.087], "(0/-2)_between_different_centres_above_the_valence_band_eV": [5.906, 5.906, 5.903]}}, "run_times": ["HSE06 relaxation and search for lower states of the perfect supercell, in the DFT code (180 atoms): 40 s on one H100.", "HSE06 relaxation and search for lower states, in the DFT code, 4 runs (180 atoms): 38 to 90 s each on one H100.", "HSE06 relaxations and searches for lower states under strain of the perfect supercell, in the DFT code, 4 runs (180 atoms): 57 to 122 s each on one H200.", "HSE06 relaxations and searches for lower states under strain, in the DFT code, 3 runs (180 atoms): 241 to 430 s each on one H100.", "DD-r²SCAN relaxation and search for lower states of the perfect supercell, in the DFT code (180 atoms): 60 s on one H100.", "DD-r²SCAN relaxation and search for lower states, in the DFT code, 3 runs (180 atoms): 62 to 94 s each on one H100.", "r²SCAN relaxation and search for lower states of the perfect supercell, in the DFT code (180 atoms): 416 s on 8 vCPUs (AMD EPYC).", "r²SCAN relaxation and search for lower states, in the DFT code, 3 runs (180 atoms): 331 to 723 s each on 8 vCPUs (AMD EPYC 9755).", "HSEsol relaxation and search for lower states of the perfect supercell, in the DFT code (180 atoms): 60 s on one H100.", "HSEsol relaxation and search for lower states, in the DFT code, 3 runs (180 atoms): 72 to 91 s each on one H100."]}